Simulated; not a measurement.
{"property": "nucleation of a metal on a surface: a small cluster, flat against heaped", "metal": "Cu", "atoms": 4, "substrate": "bare monoclinic HfO₂(-111)", "series": ["Cu clusters on bare monoclinic HfO₂(-111), by the number of atoms", "Clusters of 4 atoms on bare monoclinic HfO₂(-111), by the metal", "Clusters of 4 Cu atoms, by the substrate"], "slab": "The slab was cut from the bulk crystal, with 3 trilayers, of which the lowest is held. Its back is bare and relaxed. Its cell has 108 atoms.", "method": "Plane-wave PAW DFT, with a dipole correction, a 2×2 k-mesh and 0.03 eV of Gaussian smearing, from which the energies are extrapolated to none. r²SCAN+rVV10 (cutoff 570 eV) chose the structures. PBEsol (510 eV) and rev-vdW-DF2 (510 eV) relaxed those again wherever they give a value, with no wider search. All are on r²SCAN+rVV10's lattice. HSE06+D3(BJ) (510 eV) gives single points on r²SCAN+rVV10's structures. In the DFT code each final energy had a search for lower electronic states with collinear spins, which doesn't try every magnetic order. There is no spin–orbit, zero-point or thermal term, and no vibrations were calculated. The free atom is in each method's lowest state, which needn't be the real atom's.", "search": "The learned potentials PET-MAD-S v1.6.0 and PET-OMat-S v1.0.0 (with D3) and a third one relaxed 490 random, grown and altered starts, and any that split or came within 4.3 Å of its periodic image was dropped. r²SCAN+rVV10 at 450 eV on a 1×1 k-mesh shifted off Γ began to relax 19 of their low structures, and went on with 9, of which 3 had the full settings. A potential also chose some of the relaxations' steps, but every structure here ends on DFT's own forces (at most 0.06 eV/Å, or 0.08 in the other relaxed methods).", "definitions": "A cluster is heaped if an atom sits on top of others, or stands over 1.2 Å above one and clearly further from the slab, so an upright one counts. Any other is called flat, and can be tilted, puckered or even three-dimensional. Either may be a saddle. One under which a bond of the slab has parted counts apart, as reacted. Reactions, alloying and defects weren't searched for. But for their difference, the energies are of the lower of flat and heaped, and a positive binding is a gain.", "known_errors": "This method missed our own marks against measurements. In r²SCAN+rVV10, dimers' binding on metals had a median error of 47% (0.09 eV; always guessing the measured median gives 34%), too strong in 6 of 14, with the right sign in 10 of 11 changes over 0.1 eV. Lone atoms' binding, nearly all on metals, had a median error of 26% (0.53 eV; always guessing the measured median gives 15%), too strong in 21 of 26, with the right sign in 48 of 62 changes over 0.1 eV. Whether the flat cluster of six is the lower gave the observed wetting in 50 of 59 pairs, and wrongly said 'wets' in 9 and 'does not wet' in 0, while guessing that metals alone are wetted gets 50. No nitride, silica or passivated face was among these. A search of twice the effort from another seed, on 25 random pairs of this sort, ended over 0.1 eV lower for 8 of 129 structures and as much higher for 1 (by at most 1.2 eV, or 11% of that one's binding against free atoms). It found 6 forms that the first hadn't, and missed 3. With a denser mesh (and a metal one layer thicker) or a wider sheet, the binding per atom of 12 clusters of four against free atoms moved by at most 0.09 eV (2%). Heaped less flat moved by at most 0.11 eV (10% of its mean size), but for one case whose new search missed the lowest heap, by 2.0 eV.", "energies_eV": {"heaped less flat, for the whole cluster (positive if flat is lower)": {"r²SCAN+rVV10": 0.3, "PBEsol": 0.29, "rev-vdW-DF2": 0.11, "HSE06+D3(BJ)": 0.2}, "binding per atom, against lone adatoms": {"r²SCAN+rVV10": 1.05, "PBEsol": 1.18, "rev-vdW-DF2": 1.07, "HSE06+D3(BJ)": 0.99}, "binding of the last atom, against a lone adatom": {"r²SCAN+rVV10": 1.69, "PBEsol": 1.81, "rev-vdW-DF2": 1.69}, "energy per atom over the bulk metal": {"r²SCAN+rVV10": 1.42, "PBEsol": 1.43, "rev-vdW-DF2": 1.27}, "binding per atom, against free atoms": {"r²SCAN+rVV10": 2.72, "PBEsol": 2.64, "rev-vdW-DF2": 2.33, "HSE06+D3(BJ)": 2.29}, "binding against two clusters, of 2 and 2 atoms": {"r²SCAN+rVV10": 0.89, "PBEsol": 0.87, "rev-vdW-DF2": 0.69, "HSE06+D3(BJ)": 0.81}}, "agreement_on_the_sign": {"heaped less flat, for the whole cluster (positive if flat is lower)": "all 4 methods agree", "binding per atom, against lone adatoms": "all 4 methods agree"}, "structures_in_r²SCAN+rVV10": {"surface_cell_ang": [[11.87, 0.0], [-4.94, 11.03]], "flat": {"shape": "planar", "raised_atoms": 0, "distances_between_neighbours_ang": [2.3, 2.3, 2.35, 2.44], "each_atom's_nearest_in_the_slab_ang": ["O 1.97", "O 2.60, Hf 2.81", "O 1.95", "O 1.96"], "heights_over_the_clean_slab's_highest_atom_but_H_ang": [1.23, 1.37, 0.84, 1.48], "largest_move_of_a_slab_atom_but_H_ang": 0.4, "bader_charge_e": 0.24, "atoms'_Hirshfeld_moments_muB": [0.0, 0.0, 0.0, 0.0], "moment_of_the_cell_muB": 0.0, "highest_filled_and_lowest_empty_level_on_the_mesh_from_the_vacuum_eV": [-4.81, -2.96], "binding_within_the_cluster_lifted_off_and_frozen_eV": 6.2, "binding_of_that_frozen_cluster_to_the_slab_eV": 4.66, "distance_to_its_periodic_image_ang": 8.3, "atoms_from_its_middle_ang": ["Cu 0.36 1.93 0.00", "Cu -0.40 -0.29 0.14", "Cu -1.93 -1.93 -0.39", "Cu 1.96 0.29 0.25"], "nearest_slab_atoms_ang": ["O -2.96 -3.38 -1.18", "O 3.31 0.17 -1.17", "O 0.53 3.12 -1.56", "Hf 1.72 1.08 -2.20", "O 0.77 -0.88 -2.11", "O -3.32 -0.97 -2.47", "Hf -1.31 -0.41 -2.52", "O -0.94 -2.42 -3.18", "Hf -4.55 -2.59 -2.17", "Hf -1.90 -4.32 -2.69", "Hf -1.31 3.06 -2.67", "O -0.07 -4.43 -1.68"]}, "heaped": {"shape": "planar", "raised_atoms": 1, "distances_between_neighbours_ang": [2.25, 2.29, 2.35, 2.39], "each_atom's_nearest_in_the_slab_ang": ["O 1.86", "O 1.98", "O 3.15, Hf 3.57", "Hf 2.71, O 2.90"], "heights_over_the_clean_slab's_highest_atom_but_H_ang": [1.07, 0.78, 2.18, 1.39], "largest_move_of_a_slab_atom_but_H_ang": 0.5, "bader_charge_e": 0.14, "atoms'_Hirshfeld_moments_muB": [0.0, 0.0, 0.0, 0.0], "moment_of_the_cell_muB": 0.0, "highest_filled_and_lowest_empty_level_on_the_mesh_from_the_vacuum_eV": [-4.98, -2.97], "binding_within_the_cluster_lifted_off_and_frozen_eV": 6.25, "binding_of_that_frozen_cluster_to_the_slab_eV": 4.31, "distance_to_its_periodic_image_ang": 7.9, "atoms_from_its_middle_ang": ["Cu -0.54 -1.81 -0.29", "Cu -0.80 2.56 -0.58", "Cu 1.33 -1.26 0.83", "Cu 0.00 0.51 0.04"], "nearest_slab_atoms_ang": ["O -1.77 -2.74 -1.32", "O -1.17 4.35 -1.34", "O -1.36 2.13 -2.98", "Hf -0.13 0.34 -2.67", "Hf 0.00 3.71 -2.90", "O 1.90 -0.13 -2.06", "O 1.14 -3.76 -1.83", "O -2.09 -0.24 -2.41", "O 0.28 -1.69 -3.26", "O 1.83 3.68 -1.84", "Hf -0.68 -3.63 -2.85", "Hf -3.28 1.51 -2.57"]}}, "states_in_HSE06+D3(BJ)": {"flat": {"moment_of_the_cell_muB": 0.0, "highest_filled_and_lowest_empty_level_on_the_mesh_from_the_vacuum_eV": [-4.86, -2.52]}, "heaped": {"moment_of_the_cell_muB": 0.0, "highest_filled_and_lowest_empty_level_on_the_mesh_from_the_vacuum_eV": [-5.03, -2.54]}, "clean slab": {"band_edges_from_the_vacuum_on_a_2x2_mesh_through_Gamma_eV": [-7.52, -1.91]}, "D3's_part_of_heaped_less_flat_which_can_jump_with_coordination_eV": 0.01}, "lone_adatom": {"binding_against_the_free_atom_eV": {"r²SCAN+rVV10": 1.67, "PBEsol": 1.47, "rev-vdW-DF2": 1.27, "HSE06+D3(BJ)": 1.29}, "in_r²SCAN+rVV10": {"each_atom's_nearest_in_the_slab_ang": ["O 1.89"], "heights_over_the_clean_slab's_highest_atom_but_H_ang": [0.85], "largest_move_of_a_slab_atom_but_H_ang": 0.33, "bader_charge_e": 0.09, "atoms'_Hirshfeld_moments_muB": [0.6], "moment_of_the_cell_muB": 1.0, "highest_filled_and_lowest_empty_level_on_the_mesh_from_the_vacuum_eV": [-4.68, -3.2]}}, "free_atom's_unpaired_electrons": {"r²SCAN+rVV10": 1.0, "PBEsol": 1.0, "rev-vdW-DF2": 1.0, "HSE06+D3(BJ)": 1.0}, "bulk_metal_cohesive_energy_eV": {"r²SCAN+rVV10": 4.14, "PBEsol": 4.08, "rev-vdW-DF2": 3.6}, "clean_slab_in_r²SCAN+rVV10": {"band_edges_from_the_vacuum_on_a_2x2_mesh_through_Gamma_eV": [-6.84, -2.35]}, "other_runs": "Those of the lone adatom, the clean slab and the other references are in this pair's record of two atoms, and each smaller cluster's in its own.", "run_times": ["relaxations with a learned potential, and not DFT, 5 runs (112 atoms): 1 to 26 s each on one shared H100.", "search for a cluster's structures on the learned potential PET-MAD-S v1.6.0 (112 atoms): 838 s on 8 vCPUs (AMD EPYC).", "search for a cluster's structures on the learned potential PET-OMat-S v1.0.0 (112 atoms): 975 s on 8 vCPUs (AMD EPYC).", "r²SCAN+rVV10 points of a first look at a cluster, in the DFT code, 8 runs (112 atoms): 231 to 330 s each on 8 vCPUs (AMD EPYC, Intel Xeon).", "r²SCAN+rVV10 points of a first look at a cluster (first steps chosen on PET-MAD-S v1.6.0, corrected to them), in the DFT code, 5 runs (112 atoms): 314 to 696 s each on 8 vCPUs (AMD EPYC).", "r²SCAN+rVV10 points of a first look at a cluster (first steps chosen on PET-OMat-S v1.0.0, corrected to them), in the DFT code, 6 runs (112 atoms): 239 to 789 s each on 8 vCPUs (AMD EPYC).", "r²SCAN+rVV10 points that relax a cluster, in the DFT code, 5 runs (112 atoms): 191 to 254 s each on 8 vCPUs (AMD EPYC).", "r²SCAN+rVV10 points that relax a cluster (first steps chosen on PET-OMat-S v1.0.0, corrected to them), in the DFT code, 3 runs (112 atoms): 120 to 399 s each on 8 vCPUs (AMD EPYC).", "r²SCAN+rVV10 points that relax a cluster (first steps chosen on PET-MAD-S v1.6.0, corrected to them), in the DFT code (112 atoms): 283 s on 8 vCPUs (AMD EPYC).", "r²SCAN+rVV10 points that relax a cluster, with the search for lower states, in the DFT code, 3 runs (112 atoms): 579 to 786 s each on 16 vCPUs (AMD EPYC, Intel Xeon).", "PBEsol points that relax a cluster, with the search for lower states, in the DFT code, 2 runs (112 atoms): 357 to 404 s each on 16 vCPUs (AMD EPYC).", "rev-vdW-DF2 points that relax a cluster, with the search for lower states, in the DFT code, 2 runs (112 atoms): 483 to 614 s each on 16 vCPUs (AMD EPYC).", "HSE06+D3(BJ) single point of a cluster on its slab, with the search for lower states, in the DFT code, 2 runs (112 atoms): 90 to 100 s each on one H200.", "r²SCAN+rVV10 single points of a cluster lifted off its slab, with the search for lower states, in the DFT code, 2 runs (4 atoms): 87 s each on 8 vCPUs (AMD EPYC)."]}